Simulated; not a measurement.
{"formula": "Ca8As5At", "space_group": "I-4", "property": "Bader charges", "method": {"name": "r²SCAN+rVV10, with Bader's analysis of the density", "program": "our DFT code", "known_error": "In our tests on over 100 crystals, our DFT code's and VASP's mean charges of an element differed by 0.01 e in the median, and by about 0.3 e at most, in perchlorates, where our DFT code's match a calculation with all the electrons."}, "notes": ["A Bader charge is not an oxidation state: in a salt it's usually smaller, and in an alloy it also counts how the atoms share the space.", "Our own script averages the atoms' charges, and gives any maximum of the density on a bond between two like atoms of a non-metal or metalloid to those atoms.", "The values leave out spin–orbit coupling.", "The remaining notes are on the crystal's structure and ground state.", "Nearly all the compounds of At from which the hull is built are copies of like elements' compounds, so a missing competing phase is likelier than usual.", "Spin–orbit coupling, left out unless a result names it, is strong in At. In our r²SCAN tests it raised four astatides' formation energies by 0.2 eV per At atom, lowered KAtF₄'s by as much, and narrowed the astatides' gaps by up to 0.9 eV.", "The gap in r²SCAN+rVV10 is typically 20 to 30% too narrow, by our tests.", "With spin–orbit coupling a gap in r²SCAN+rVV10 is usually too narrow, so it needn't be nearer the real one than the gap without."], "structure": {"cell": {"a": 9.082, "c": 8.954}, "sites": [["Ca", "8g", 0.0687, 0.3071, 0.929], ["Ca", "8g", 0.0791, 0.1589, 0.3089], ["As", "2a", 0, 0, 0], ["As", "8g", 0.1348, 0.2473, 0.6192], ["At", "2c", 0, 0.5, 0.25]], "relaxed_in": "r²SCAN+rVV10", "starting_structure": "a guess, made by putting other elements into another crystal's structure, with its cell estimated from like compounds, by learned potentials and a fit to DFT's volumes"}, "values": {"mean_charges_e": {"Ca": 1.39, "As": -2.05, "At": -0.89}, "mean_basin_volumes_Å3": {"Ca": 14.8, "As": 41.3, "At": 44.8}}, "ground_state": {"method": "r²SCAN+rVV10", "program": "our DFT code", "energy_above_hull_meV_per_atom": 13, "magnetic_order": "none"}, "run_times": {"this_property": ["Our DFT code, r²SCAN+rVV10 single point with Bader charges (14 atoms, 96 k-points): 75 s on 4 vCPUs (Intel Xeon)."]}}